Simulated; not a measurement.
{"property": "how strain changes a point defect's energies", "host": "monoclinic HfO2", "formula": "HfO2", "defect": "Sn on a site of Hf paired with a vacancy of O", "symbol": "Sn_Hf–v_O", "method": "Plane-wave PAW DFT in our DFT code, in a supercell of 144 sites with one k-point away from Γ, Gaussian smearing of 0.01 eV and no symmetry, at 0 K and without vibrations, dispersion or spin–orbit coupling. Each charge starts from its own lowest site, structure and spin, which a search of many sites, rebonded shapes and random moves had found in r²SCAN and HSE06, without strain and with an older build. HSE06 relaxed the atoms to 0.005 eV/Å without strain, and to 0.01 at each strain of the series. DD-r²SCAN and r²SCAN each moved the atoms again, without strain. Each method has its own lattice and elastic constants, and its cutoff's middle is 510 eV in HSE06, 570 eV in DD-r²SCAN and 570 eV in r²SCAN. DD-r²SCAN is a dielectric-dependent global hybrid on r²SCAN, whose 22.0% of exact exchange is the inverse of r²SCAN's optical permittivity. Each relaxed cell was searched for lower electronic states, with an open shell's net spin held. A strained one starts from the unstrained structure and magnetic order, so another form may come lower under strain. Dipoles come from the stress less the perfect supercell's, averaged over the defect's own symmetry. Charged formation energies have Kumagai and Oba's correction, with r²SCAN's static permittivity and its slope in the strain. Their dipoles take the band edge's own slope, in place of the program's estimated offset.", "known_error": "Against measurements, and as a share of their mean size, HSE06 missed the volumes of 12 dopants in Si, Ge, GaAs and diamond by 20% on average, the pressure shifts of 16 levels in Si, Ge, GaAs and InP by 19%, and the traceless dipoles of 6 defects in Si and diamond by 26%, with every clear sign right. Most of those levels' shifts are largely the band's own. No other host was checked, and so no oxide or nitride.", "definitions": "Strain and stress are positive in tension. The conventional cell's a lies along x and its b in the plane of x and y, and tensors are listed as xx, yy, zz, yz, xz and xy. The elastic dipole is minus the formation energy's slope in the strain, with the atoms' chemical potentials fixed. The relaxation volume is that energy's slope in the pressure, where 1 Å³ is 6.24 meV/GPa. It's the crystal's change of volume at a fixed number of sites. An atom's listed neighbours are only its nearest, and may leave out bonds that are over about a tenth longer. So these volumes and the series leave out the new site that a vacancy's atom may take elsewhere, which its formation volume and enthalpy would include. A charged defect's values depend on where its electrons go, and have the Fermi level tied to the valence band's top unless they name the conduction band. Where a strain splits either edge, dipoles and slopes take its mean, while the series takes the highest valence state and the lowest conduction one. Under biaxial strain the crystal is a film on the named plane with a free face, and under uniaxial stress a bar along the named direction with free sides, both by linear elasticity. The values hold only for the printed form and its copies under the host's symmetry. Any form on an unlike site or along an unlike bond wasn't strained, though it can lie close in energy and have slopes of the other sign.", "notes": ["By the search it can also take the charge -2, at which it wasn't strained.", "All the methods share a supercell and k-point that needn't have the host's symmetry. Where an unpaired electron has nearly equal orbitals to choose from, that can pick one or turn the dipole.", "At a biaxial strain of -2% in HSE06, the charge 0 may have changed its form, as an atom moved 0.35 Å.", "At a biaxial strain of -1% in HSE06, the charge 0 may have changed its form, as an atom moved 0.33 Å and its energy is 25 meV lower than the stresses account for."], "host_crystal": {"space_group": "P2_1/c", "a_b_c_Å": {"HSE06": [5.127, 5.174, 5.302], "DD-r²SCAN": [5.102, 5.164, 5.274], "r²SCAN": [5.113, 5.182, 5.295]}, "β_in_HSE06_degrees": 99.6, "volume_per_atom_Å3": {"HSE06": 11.56, "DD-r²SCAN": 11.42, "r²SCAN": 11.53}, "bulk_modulus_GPa": {"HSE06": 209, "DD-r²SCAN": 202, "r²SCAN": 195}, "elastic_constants_in_HSE06_GPa": {"C11": 358, "C12": 180, "C13": 107, "C15": 45, "C22": 421, "C23": 174, "C25": -9, "C33": 305, "C35": 2, "C44": 97, "C46": -11, "C55": 101, "C66": 141}, "band_gap_eV": {"HSE06": 5.72, "DD-r²SCAN": 6.59, "r²SCAN": 4.59}, "gap_under_pressure_meV_per_GPa": {"HSE06": 0.4, "DD-r²SCAN": 7.8, "r²SCAN": 5.4}, "dipole_to_add_per_unit_charge_for_the_conduction_band_in_HSE06_eV": [0.9, 1.7, -2.1, 0.0, -2.7, 0.0]}, "states": [{"charge": 2, "net_spin_μB": 0, "structure_in_HSE06": {"point_group_within_0.1_Å": "1", "in_words": "One Sn has 6 O at 2.01 to 2.13 Å, and lies 0.23 Å from a site of Hf, which in the perfect crystal has 7 neighbours at a mean 2.15 Å. A site of O, which in the perfect crystal has 3 neighbours at a mean 2.08 Å, is empty, with 1 Sn at 2.27 Å and 2 Hf at 2.29 to 2.30 Å from its middle. The host's other largest moves are O by 0.43 Å and O by 0.31 Å.", "nearest_atoms_Å": ["Sn -0.65 -0.84 0.40", "O 1.20 -1.63 0.49", "O -1.64 -2.23 1.54", "O -1.26 -2.15 -1.08", "O 0.29 0.17 1.94", "O -1.26 0.41 -1.19", "O -2.15 0.40 1.28", "Hf 2.58 2.02 -0.08", "Hf -0.11 1.59 -2.45"]}, "Bader_charges_and_volumes_in_HSE06": "Sn +2.58 e and 10.8 Å³; the perfect host's Hf +2.77 e and 9.8 Å³; the perfect host's O -1.39 e and 12.5 Å³", "elastic_dipole_eV": {"HSE06": [-2.8, 1.3, 2.8, 0.0, 1.5, 4.4], "DD-r²SCAN": [-3.7, 1.0, 1.1, 0.0, 1.7, 4.5], "r²SCAN": [-2.5, 1.8, 1.9, 0.1, 1.6, 4.1]}, "relaxation_volume_Å3": {"HSE06": 0.1, "DD-r²SCAN": -1.1, "r²SCAN": -0.3}, "relaxation_volume_with_the_Fermi_level_at_the_conduction_band_Å3": {"HSE06": 0.2, "DD-r²SCAN": 1.4, "r²SCAN": 1.5}, "slopes_of_the_formation_energy": {"meV_per_%_of_biaxial_strain": {"(0 0 1)": {"HSE06": 45, "DD-r²SCAN": 42, "r²SCAN": 31}}, "meV_per_%_of_strain_under_uniaxial_stress": {"[1 0 0]": {"HSE06": 44, "DD-r²SCAN": 50, "r²SCAN": 42}}}}, {"charge": 0, "net_spin_μB": 0, "structure_in_HSE06": {"point_group_within_0.1_Å": "1", "in_words": "One Sn has 5 O at 2.11 to 2.34 Å, and lies 0.43 Å from a site of Hf, which in the perfect crystal has 7 neighbours at a mean 2.15 Å. A site of O, which in the perfect crystal has 3 neighbours at a mean 2.08 Å, is empty, with 1 Sn at 1.63 Å and 2 Hf at 2.17 to 2.28 Å from its middle.", "nearest_atoms_Å": ["Sn -0.69 0.43 -0.09", "O 0.11 2.21 -0.90", "Hf 1.92 -2.04 -0.69", "O -0.21 1.33 1.90", "O -1.75 -0.83 -1.64", "Hf 1.46 0.28 2.11", "O -2.18 -0.99 1.03", "O -2.48 1.68 0.75"]}, "Bader_charges_and_volumes_in_HSE06": "Sn +1.51 e and 18.4 Å³", "elastic_dipole_eV": {"HSE06": [-1.3, 2.1, 1.8, 0.4, 2.1, 0.6], "DD-r²SCAN": [-2.9, -0.1, 0.6, 0.3, 2.5, 0.1], "r²SCAN": [-1.9, 1.4, 1.0, 0.4, 2.3, 0.5]}, "relaxation_volume_Å3": {"HSE06": 0.1, "DD-r²SCAN": -1.2, "r²SCAN": -0.6}, "slopes_of_the_formation_energy": {"meV_per_%_of_biaxial_strain": {"(0 0 1)": {"HSE06": 16, "DD-r²SCAN": 43, "r²SCAN": 21}}, "meV_per_%_of_strain_under_uniaxial_stress": {"[1 0 0]": {"HSE06": 33, "DD-r²SCAN": 42, "r²SCAN": 37}}}}, {"charge": -1, "net_spin_μB": 1, "structure_in_HSE06": {"point_group_within_0.04_Å": "1", "in_words": "One Sn has 2 O at 2.12 to 2.18 Å, 2 O at 2.44 to 2.53 Å and 1 Hf at 3.00 Å, and lies 0.62 Å from a site of Hf, which in the perfect crystal has 7 neighbours at a mean 2.15 Å. A site of O, which in the perfect crystal has 3 neighbours at a mean 2.08 Å, is empty, with 1 Sn at 1.44 Å, 1 Hf at 2.11 Å and 1 Hf at 2.26 Å from its middle. The largest moments, in μB, are 0.39 on Sn, 0.14 on Hf and 0.11 on Hf.", "nearest_atoms_Å": ["Sn -0.59 0.40 -0.12", "Hf 1.80 -1.96 -0.61", "O 0.08 2.25 -0.90", "O -0.32 1.34 1.83", "Hf 1.38 0.29 2.14", "O -1.90 -0.91 -1.71", "O -2.33 -0.97 1.09"]}, "Bader_charges_and_volumes_in_HSE06": "Sn +1.05 e and 20.7 Å³", "elastic_dipole_eV": {"HSE06": [9.5, 6.1, 5.6, -0.2, 1.2, 2.2], "DD-r²SCAN": [9.9, 6.1, 6.7, -0.2, 1.3, 2.2], "r²SCAN": [9.3, 5.8, 5.9, -0.2, 1.4, 2.1]}, "relaxation_volume_Å3": {"HSE06": 5.4, "DD-r²SCAN": 6.1, "r²SCAN": 5.8}, "relaxation_volume_with_the_Fermi_level_at_the_conduction_band_Å3": {"HSE06": 5.3, "DD-r²SCAN": 4.9, "r²SCAN": 4.9}, "slopes_of_the_formation_energy": {"meV_per_%_of_biaxial_strain": {"(0 0 1)": {"HSE06": -101, "DD-r²SCAN": -92, "r²SCAN": -90}}, "meV_per_%_of_strain_under_uniaxial_stress": {"[1 0 0]": {"HSE06": -58, "DD-r²SCAN": -64, "r²SCAN": -58}}}}], "levels": [{"transition": "(+2/0)", "notes": ["These charges' lowest forms are different centres, on unlike sites, along unlike axes or with their parts exchanged. So this level and its shifts hold only if the defect can move from one to the other."], "above_the_valence_band_eV": {"HSE06": 3.04, "DD-r²SCAN": 3.51, "r²SCAN": 2.24}, "growth_of_its_distance_from_the_valence_band_meV_per_GPa": {"HSE06": 0, "DD-r²SCAN": 0, "r²SCAN": -1}, "growth_of_its_distance_from_the_conduction_band_meV_per_GPa": {"HSE06": 0, "DD-r²SCAN": 8, "r²SCAN": 6}}, {"transition": "(0/-1)", "above_the_valence_band_eV": {"HSE06": 4.66, "DD-r²SCAN": 5.24, "r²SCAN": 3.93}, "growth_of_its_distance_from_the_valence_band_meV_per_GPa": {"HSE06": 33, "DD-r²SCAN": 46, "r²SCAN": 40}, "growth_of_its_distance_from_the_conduction_band_meV_per_GPa": {"HSE06": -32, "DD-r²SCAN": -38, "r²SCAN": -34}}], "agreement_of_the_methods": "Each of the defect's volumes and slopes has 3 methods. Of the 14 that aren't close to zero, they differ on the sign of 2 (the volume of the charge +2 and the volume of the charge 0), and their range is a median 25% of the largest size. They agree on the order of the charges' volumes. With r²SCAN in VASP at 600 eV, on the same lattice, elastic constants and k-points, the relaxation volume of the charge 0 is -0.2 Å³ against -0.6, which differs by 4% of the host's volume per atom. Its dipole's components change by up to 0.5 eV and its principal values by 0.5, of at most 3.1.", "series_in_HSE06": {"hydrostatic_pressure": {"volume_change_%": [-1.5, 0.0, 1.5], "pressure_GPa": [3.05, 0.0, -3.16], "band_gap_eV": [5.732, 5.718, 5.723], "charge_+2": {"change_in_formation_energy_meV": [-11, 0, -19], "the_same_at_the_conduction_band_meV": [17, 0, -9], "mean_distance_from_Sn_to_its_6_nearest_O_Å": [2.068, 2.075, 2.082], "mean_distance_from_an_empty_site_of_O_to_its_neighbours_Å": [2.274, 2.288, 2.303]}, "charge_0": {"change_in_formation_energy_meV": [-27, 0, -20], "mean_distance_from_Sn_to_its_5_nearest_O_Å": [2.311, 2.258, 2.277], "mean_distance_from_an_empty_site_of_O_to_its_neighbours_Å": [1.926, 2.025, 2.063]}, "charge_-1": {"change_in_formation_energy_meV": [107, 0, -106], "mean_distance_from_Sn_to_its_2_nearest_O_Å": [2.152, 2.15, 2.152], "mean_distance_from_an_empty_site_of_O_to_its_neighbours_Å": [1.927, 1.94, 1.956]}, "(+2/0)_between_different_centres_above_the_valence_band_eV": [3.027, 3.035, 3.034], "(0/-1)_above_the_valence_band_eV": [4.798, 4.664, 4.578]}, "biaxial_strain_on_(0 0 1)": {"strain_%": [-2.0, -1.0, 0.0, 1.0, 2.0], "stress_GPa": [-8.91, -4.41, 0.0, 4.24, 8.28], "volume_change_per_unit_strain": 1.08, "band_gap_eV": [5.882, 5.782, 5.718, 5.67, 5.63], "rise_of_the_valence_top_beyond_its_mean_slope_meV": [-37, -8, 0, -7, -28], "charge_+2": {"change_in_formation_energy_meV": [-193, -67, 0, 20, 1], "the_same_at_the_conduction_band_meV": [134, 60, 0, -76, -176], "mean_distance_from_Sn_to_its_6_nearest_O_Å": [2.063, 2.069, 2.075, 2.081, 2.087], "mean_distance_from_an_empty_site_of_O_to_its_neighbours_Å": [2.259, 2.273, 2.288, 2.302, 2.318]}, "charge_0": {"change_in_formation_energy_meV": [-181, -79, 0, -20, -102], "mean_distance_from_Sn_to_its_5_nearest_O_Å": [2.299, 2.314, 2.258, 2.288, 2.321], "mean_distance_from_an_empty_site_of_O_to_its_neighbours_Å": [1.895, 1.912, 2.025, 2.085, 2.129]}, "charge_-1": {"change_in_formation_energy_meV": [179, 93, 0, -109, -235], "mean_distance_from_Sn_to_its_2_nearest_O_Å": [2.138, 2.145, 2.15, 2.154, 2.155], "mean_distance_from_an_empty_site_of_O_to_its_neighbours_Å": [1.906, 1.922, 1.94, 1.96, 1.981]}, "(+2/0)_between_different_centres_above_the_valence_band_eV": [3.041, 3.029, 3.035, 3.015, 2.984], "(0/-1)_above_the_valence_band_eV": [5.023, 4.836, 4.664, 4.575, 4.531]}, "uniaxial_stress_along_[1 0 0]": {"strain_%": [-1.0, 0.0, 1.0], "stress_GPa": [-2.48, 0.0, 2.59], "volume_change_per_unit_strain": 0.49, "band_gap_eV": [5.737, 5.718, 5.7], "charge_+2": {"change_in_formation_energy_meV": [-44, 0, 37], "the_same_at_the_conduction_band_meV": [-7, 0, 0], "mean_distance_from_Sn_to_its_6_nearest_O_Å": [2.073, 2.075, 2.077], "mean_distance_from_an_empty_site_of_O_to_its_neighbours_Å": [2.284, 2.288, 2.292]}, "charge_0": {"change_in_formation_energy_meV": [-37, 0, 28], "mean_distance_from_Sn_to_its_5_nearest_O_Å": [2.256, 2.258, 2.263], "mean_distance_from_an_empty_site_of_O_to_its_neighbours_Å": [2.021, 2.025, 2.032]}, "charge_-1": {"change_in_formation_energy_meV": [55, 0, -62], "mean_distance_from_Sn_to_its_2_nearest_O_Å": [2.157, 2.15, 2.145], "mean_distance_from_an_empty_site_of_O_to_its_neighbours_Å": [1.94, 1.94, 1.941]}, "(+2/0)_between_different_centres_above_the_valence_band_eV": [3.039, 3.035, 3.031], "(0/-1)_above_the_valence_band_eV": [4.756, 4.664, 4.573]}}, "run_times": ["HSE06 relaxation and search for lower states of the perfect supercell, in our DFT code (144 atoms): 42 s on one H200.", "HSE06 relaxation and search for lower states, in our DFT code, 4 runs (143 atoms): 44 to 52 s each on one H100.", "HSE06 relaxations and searches for lower states under strain of the perfect supercell, in our DFT code, 2 runs (144 atoms): 76 to 92 s each on one H200.", "HSE06 relaxations and searches for lower states under strain of the perfect supercell, in our DFT code (144 atoms): 138 s on one H100.", "HSE06 relaxations and searches for lower states under strain, in our DFT code, 3 runs (143 atoms): 280 to 298 s each on one H100.", "DD-r²SCAN relaxation and search for lower states of the perfect supercell, in our DFT code (144 atoms): 56 s on one H200.", "DD-r²SCAN relaxation and search for lower states, in our DFT code, 3 runs (143 atoms): 65 to 75 s each on one H100.", "r²SCAN relaxation and search for lower states of the perfect supercell, in our DFT code (144 atoms): 178 s on 16 vCPUs (AMD EPYC).", "r²SCAN relaxation and search for lower states, in our DFT code, 3 runs (143 atoms): 146 to 227 s each on 16 vCPUs (AMD EPYC)."]}